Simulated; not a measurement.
{"material": "Pbcn V₂C(010) on I-42d CuGaSe₂(101)", "family": "metals on semiconductors and insulators", "design": {"substrate": "CuGaSe2", "film": "V2C", "fit": 1}, "method": "One abrupt interface between two stoichiometric slabs in vacuum, at 0 K, with the film strained to the substrate. Indices are on the axes of each space group's standard setting. Each crystal was relaxed beforehand in r²SCAN+rVV10 in VASP. The learned potential PET-MAD ranked its faces and endings, and with D3 chose the arrangement, and but for magnetic metals and some other magnets set the film's thinning and inner displacements and each slab's far face, which DFT holds as they are. r²SCAN+rVV10 in our DFT code (PAW, 480 eV, dipole correction) relaxed up to 6 Å on each side of the interface, and the same atoms of each slab alone, for up to three pairs of endings. The values are those of the pair with the highest work of separation less the cost of its two cuts, which is the potential's less what the bare slabs gain in DFT. Band edges are those of the unstrained bulk crystals in HSE06, plus any spin–orbit shift from r²SCAN in VASP, lined up by the atoms' potentials in each slab's middle, and followed to the interface along any field there.", "check_against_measurements": {"summary": "The barriers were compared with published measurements on 249 pairs, whatever face was measured and with a pair's two barriers related by its measured gap, and were 0.45 eV off for electrons and 0.53 for holes (root mean square), with the largest misses on wide gaps. Their differences between two substrates under one metal beat predicting none, though for electrons only narrowly without the gaps of over 5 eV, but those between two metals on one substrate didn't: they were 0.44 eV off against 0.38, though 70% of those measured at 0.2 eV or more had the right sign. The works were compared with those of 62 pairs, mostly from liquid drops on ceramics or glass and then raised by 28% (the median by which the solid metals' calculated surface energies exceed their liquids' measured surface tensions), and were 0.76 J/m² too high on average, most of all on nitrides, SiC and diamond, and their differences were worse than predicting none (1.04 against 0.54 J/m²). The dipole is unchecked. Where two metals' barriers were calculated to differ by 0.65 eV or more, the measured difference was typically a third of that, so a ranking of metals is the calculation's, and may not hold in real contacts. The 25 electron barriers that were calculated at 0.6 eV or less, with 1.5 eV or more for holes, were 0.5 eV too low on average. About a fifth of the library was added after this comparison: most of its magnets, ordered alloys and semimetals, every crystal of over 24 atoms, and those with Pr, Nd or a noble gas. Eleven electron barriers with those metals, seven of them Cr's, were then 0.77 eV off, or 0.43 without Cr on BN, which was 2.2 eV too low. Three more were stopped unfinished.", "properties": {"electron barrier": {"bar": "missed, with an error in a change of substrate of 0.63 eV, against a bar of 0.40 and 1.31 for predicting no change", "least_change_taken_as_resolved": "0.65 eV"}, "hole barrier": {"bar": "missed, with an error in a change of substrate of 0.80 eV, against a bar of 0.40 and 1.71 for predicting no change", "least_change_taken_as_resolved": "0.8 eV"}}, "failed": {"a barrier's change between two metals on one substrate": "an error of 0.44 eV, against a bar of 0.40 and 0.38 for predicting no change", "work of separation": "an error in a change of 1.04 J/m², against a bar of 0.45 and 0.54 for predicting no change"}}, "known_limit": "Against measurements of liquid metals on crystals with a gap, this method's works of separation did worse than predicting no change. They are those of ideal, clean faces, and can be many times the measured ones, above all on diamond, SiC and nitrides. Our DFT code often warns that a k-mesh, which is shifted off Γ, lacks the crystal's symmetry. For 107 bulk crystals with that warning, the HSE06 gaps were within 0.1 eV of VASP's. Its effect on the slabs is untested.", "warnings": ["Nothing tests how far the two crystals would react in time, or whether this interface could be grown. Other faces, endings or oxygen contents can give very different values."], "caution": "Some of these results are doubtful; see the notes after them.", "substrate": {"formula": "CuGaSe2", "space_group": "I-42d", "lattice_lengths_A": [5.594, 5.594, 11.04], "face": "(101)", "cells_in_the_ending": 1, "outer_planes_before_relaxing": "Cu, Se at 0.6 Å, Cu at 1.2 Å, Se at 1.9 Å", "on_the_relaxed_bare_face": "each element's outermost atom lies at a depth of 0.0 Å for Se, 0.6 Å for Cu and 2.1 Å for Ga", "hse06_gap_eV": 1.36, "r2scan_rvv10_gap_without_spin_orbit_coupling_eV": 0.59, "spin_orbit_coupling_included": true, "bare_ionisation_energy_eV": 5.54, "bare_electron_affinity_eV": 4.18}, "film": {"formula": "V2C", "space_group": "Pbcn", "lattice_lengths_A": [4.504, 5.737, 4.997], "face": "(010)", "cells_in_the_ending": 1, "outer_planes_before_relaxing": "V₂C, V₂C at 1.5 Å, V₂C at 2.9 Å", "on_the_relaxed_bare_face": "each element's outermost atom lies at a depth of 0.0 Å for C and 0.2 Å for V", "note": "The lattice lengths are the unstrained crystal's, and the bare levels the strained film's.", "bare_work_function_eV": 3.74}, "fit": "3 cells of V₂C(010) on 2 of CuGaSe₂(101), with [101] along [11-1], in 69.2 Å² and 170 atoms; the film is strained by +2.1% and +0.4% in the plane and −0.9% along its normal", "values": {"electron_barrier_eV": 0.37, "hole_barrier_eV": 0.99, "work_of_separation_J_per_m2": 2.39, "shortest_distance_across_A": 1.96, "interface_dipole_eV": -0.8}, "standard_errors": {"work_of_separation_J_per_m2": 0.03, "electron_barrier_eV": 0.2, "hole_barrier_eV": 0.2, "interface_dipole_eV": 0.28, "shortest_distance_across_A": 0.01}, "definitions": {"electron_barrier_eV": "The substrate's conduction edge less the Fermi level.", "hole_barrier_eV": "The Fermi level less the substrate's valence edge.", "work_of_separation_J_per_m2": "The energy to part the interface into two relaxed slabs, with the film still strained.", "shortest_distance_across_A": "The shortest distance between an atom of the substrate and one of the film.", "interface_dipole_eV": "How far joining raises the film's levels against the substrate's, from where a common vacuum level puts them.", "standard_errors": "Rough allowances for tied endings, a field in a slab, charge in r²SCAN's bands or a semimetal's gap on the k-mesh. They aren't statistical, and leave out the method's own error."}, "search": ["the learned potential PET-MAD, with D3's dispersion, relaxed 32 placings of 4 pairs of endings, and has a work of separation of 2.60 J/m² for this one", "CuGaSe₂ ends, before relaxing and in one cell of its face, in Cu, Se at 0.6 Å, Cu at 1.2 Å, Se at 1.9 Å", "V₂C ends, before relaxing and in one cell of its face, in V₂C, V₂C at 1.5 Å, V₂C at 2.9 Å"], "other_endings": ["in the same DFT with V₂C ending in V₂C, V₂C at 1.4 Å, V₂C at 2.9 Å, which ranks 0.03 J/m² behind: electron barrier 0.77 eV, hole barrier 0.59 eV, dipole −1.36 eV and work of separation 2.45 J/m², with a bare work function of 3.59 eV for V₂C and C–Cu nearest across (its joined cell's furthest atom, of Cu, moved 2.67 Å; less sure, for a rearranged joined cell and the start of a reaction or of mixing)", "in the same DFT with CuGaSe₂ ending in Se, Ga at 0.6 Å, Se at 1.3 Å, Ga at 1.9 Å, which ranks 0.37 J/m² behind: electron barrier 0.87 eV, hole barrier 0.49 eV, dipole −1.41 eV and work of separation 2.02 J/m², with a bare ionisation energy of 5.65 eV for CuGaSe₂ and C–Ga nearest across (its joined cell's furthest atom, of Ga, moved 1.74 Å; less sure, for charge in r²SCAN's own bands, a rearranged joined cell and the start of a reaction or of mixing)", "another pair of endings ties with the first, in this ranking or in the potential's alone, so its values could have come first"], "bonding": "shortest distance across 1.96 Å (C–Cu, the film's atom first); contacts within 1.17 times their covalent radii and 0.7 Å of both atoms' shortest: C–Cu 5.8 per nm² at 1.96–1.98 Å, V–Se 10.1 per nm² at 2.37–2.72 Å, V–Ga 1.4 per nm² at 2.63 Å, V–Cu 2.9 per nm² at 2.64–2.68 Å", "structure": {"cell_A": [[-2.797, 6.188, 0.0], [-8.391, -6.188, 0.0], [0.0, 0.0, 51.2]], "symbols": "Se Ga Se Ga Se Cu Se Cu Se Ga Se Ga Se Cu Se Cu Se Ga Se Ga Se Cu Se Cu Se Ga Se Ga Se Cu Se Cu Se Ga Se Ga Se Cu Se Cu Se Ga Se Ga Se Cu Se Cu Se Ga Se Ga Se Cu Se Cu Se Ga Se Ga Se Cu Se Cu Se Ga Se Ga Se Cu Se Cu Se Ga Se Ga Se Cu Se Cu V V C C V V V V C C V V V V C C V V V V C C V V V V C C V V V V C C V V V V C C V V V V C C V V V V C C V V V V C C V V V V C C V V V V C C V V V V C C V V V V C C V V V V C C V V", "substrate_atoms": 80, "positions_from_the_learned_potential_A": [[-9.77, -0.88, 6.82], [-3.19, 0.84, 8.01], [-4.28, 2.91, 7.83], [-2.81, 4.66, 8.6], [-1.31, 0.42, 9.38], [-8.28, -3.85, 9.82], [-9.79, -2.08, 10.52], [-8.42, -0.21, 11.13], [-4.2, 1.67, 11.75], [-2.8, 3.53, 12.39], [-7.01, -0.8, 13.02], [-8.39, -5.12, 13.64], [-1.4, 2.94, 14.28], [-8.39, -1.4, 14.89], [-4.17, 0.47, 15.51], [-2.8, 2.33, 16.14], [-6.99, -2.01, 16.74], [-2.8, 6.06, 17.38], [-1.42, 1.73, 18.01], [-8.39, -2.6, 18.63], [-9.79, -0.72, 19.27], [-2.8, 1.13, 19.88], [-4.17, 2.99, 20.5], [-2.8, 4.86, 21.13], [-1.4, 0.52, 21.73], [-8.39, -3.79, 22.37], [-9.81, -1.93, 23.0], [-8.39, -0.07, 23.62], [-4.2, 1.81, 24.26], [-2.8, 3.66, 24.87], [-6.97, -0.67, 25.49], [-8.27, -5.11, 26.18], [-9.59, -3.13, 26.46], [-8.45, -1.22, 27.4], [-4.13, 0.48, 27.88], [-2.7, 2.39, 28.11], [-7.53, -1.98, 29.58], [-3.84, -0.91, 30.37], [-1.28, 1.62, 29.87], [-8.87, 1.13, 30.37], [-4.18, -0.88, 6.82], [-8.78, 0.84, 8.01], [-7.08, -3.27, 7.83], [-5.61, -1.53, 8.6], [-6.91, 0.42, 9.38], [-5.48, 2.34, 9.82], [-4.19, -2.08, 10.52], [-2.83, -0.21, 11.13], [-7.0, -4.52, 11.75], [-5.59, -2.66, 12.39], [-1.42, -0.8, 13.02], [-5.59, 1.06, 13.64], [-6.99, 2.94, 14.28], [-2.8, -1.4, 14.89], [-9.77, 0.47, 15.51], [-5.59, -3.86, 16.14], [-4.2, 4.18, 16.74], [-5.59, -0.13, 17.38], [-7.01, 1.73, 18.01], [-5.59, 3.59, 18.63], [-4.2, -0.72, 19.27], [-8.39, 1.13, 19.88], [-6.97, -3.19, 20.5], [-5.59, -1.33, 21.13], [-6.99, 0.52, 21.73], [-5.59, 2.4, 22.37], [-4.22, -1.93, 23.0], [-2.8, -0.07, 23.62], [-6.99, -4.38, 24.26], [-5.59, -2.53, 24.87], [-1.38, -0.67, 25.49], [-5.69, 1.28, 26.13], [-4.39, -3.12, 26.84], [-2.82, -1.4, 27.23], [-9.79, 0.56, 28.14], [-5.1, -2.57, 29.3], [-4.11, 4.11, 29.11], [-10.97, -0.29, 30.17], [-6.62, 1.34, 29.58], [-4.45, 2.06, 30.46], [-3.95, -1.04, 44.2], [-4.47, 2.11, 44.2], [-5.6, 3.64, 44.38], [-4.2, 0.54, 42.99], [-6.2, 0.18, 42.93], [-6.87, 2.96, 42.94], [-4.56, 1.94, 41.56], [-3.85, -0.86, 41.55], [-6.53, 1.57, 41.5], [-3.27, 2.6, 40.14], [-6.88, 2.96, 40.07], [-6.18, 0.19, 40.07], [-3.86, -0.83, 38.74], [-4.54, 1.92, 38.74], [-5.6, 3.64, 38.68], [-4.2, 0.54, 37.28], [-6.18, 0.17, 37.24], [-6.89, 2.98, 37.24], [-4.56, 1.95, 35.91], [-3.85, -0.86, 35.9], [-6.53, 1.57, 35.86], [-3.28, 2.62, 34.5], [-6.88, 2.94, 34.41], [-6.19, 0.18, 34.4], [-3.91, -0.92, 33.04], [-4.52, 1.92, 33.09], [-5.62, 3.59, 32.96], [-4.18, 0.52, 31.66], [-6.17, 0.26, 31.66], [-6.95, 2.8, 31.63], [-8.61, 1.03, 44.2], [-6.34, -2.02, 44.2], [-7.47, -0.49, 44.38], [-6.07, -3.59, 42.99], [-8.06, -3.94, 42.93], [-8.73, -1.17, 42.94], [-6.42, -2.18, 41.56], [-8.51, 1.21, 41.55], [-8.4, -2.55, 41.5], [-5.13, -1.52, 40.14], [-8.75, -1.17, 40.07], [-8.05, -3.94, 40.07], [-8.53, 1.23, 38.74], [-6.4, -2.21, 38.74], [-7.46, -0.49, 38.68], [-6.07, -3.58, 37.28], [-8.04, -3.96, 37.24], [-8.75, -1.15, 37.24], [-6.42, -2.17, 35.92], [-8.51, 1.19, 35.91], [-8.4, -2.55, 35.86], [-5.14, -1.54, 34.49], [-8.75, -1.18, 34.41], [-8.03, -3.92, 34.41], [-8.54, 1.18, 33.05], [-6.4, -2.22, 33.09], [-7.47, -0.52, 32.97], [-6.1, -3.55, 31.67], [-8.08, -3.77, 31.59], [-8.77, -1.3, 31.67], [-2.08, 3.09, 44.2], [-11.0, 0.04, 44.2], [-0.94, 1.57, 44.38], [-2.34, 4.66, 42.99], [-4.33, 4.31, 42.93], [-2.21, 0.9, 42.94], [-11.08, -0.12, 41.56], [-1.98, 3.27, 41.55], [-1.87, -0.49, 41.5], [-9.8, 0.54, 40.14], [-2.22, 0.89, 40.07], [-4.32, 4.31, 40.07], [-2.0, 3.29, 38.74], [-11.06, -0.15, 38.74], [-0.94, 1.57, 38.68], [-2.34, 4.67, 37.28], [-4.32, 4.29, 37.24], [-2.22, 0.92, 37.24], [-11.07, -0.11, 35.9], [-1.99, 3.27, 35.91], [-1.87, -0.49, 35.86], [-9.79, 0.54, 34.48], [-2.2, 0.93, 34.45], [-4.33, 4.33, 34.38], [-2.01, 3.29, 33.08], [-11.02, -0.11, 33.03], [-0.9, 1.61, 33.01], [-2.3, 4.61, 31.65], [-4.27, 4.42, 31.68], [-2.21, 0.68, 31.82]], "relaxed_positions_A": [[-9.77, -0.88, 6.82], [-3.19, 0.84, 8.01], [-4.28, 2.91, 7.83], [-2.81, 4.66, 8.6], [-1.31, 0.42, 9.38], [-8.28, -3.85, 9.82], [-9.79, -2.08, 10.52], [-8.42, -0.21, 11.13], [-4.2, 1.67, 11.75], [-2.8, 3.53, 12.39], [-7.01, -0.8, 13.02], [-8.39, -5.12, 13.64], [-1.4, 2.94, 14.28], [-8.39, -1.4, 14.89], [-4.17, 0.47, 15.51], [-2.8, 2.33, 16.14], [-6.99, -2.01, 16.74], [-2.8, 6.06, 17.38], [-1.42, 1.73, 18.01], [-8.39, -2.6, 18.63], [-9.79, -0.72, 19.27], [-2.8, 1.13, 19.88], [-4.17, 2.99, 20.5], [-2.8, 4.86, 21.13], [-1.4, 0.52, 21.73], [-8.39, -3.79, 22.37], [-9.81, -1.93, 23.0], [-8.39, -0.07, 23.62], [-4.2, 1.81, 24.26], [-2.8, 3.66, 24.87], [-6.97, -0.67, 25.49], [-8.28, -5.08, 26.18], [-9.64, -3.14, 26.48], [-8.45, -1.23, 27.4], [-4.11, 0.44, 27.89], [-2.65, 2.31, 28.21], [-7.61, -1.99, 29.6], [-3.96, -0.84, 30.43], [-1.19, 1.44, 29.88], [-8.85, 1.16, 30.44], [-4.18, -0.88, 6.82], [-8.78, 0.84, 8.01], [-7.08, -3.27, 7.83], [-5.61, -1.53, 8.6], [-6.91, 0.42, 9.38], [-5.48, 2.34, 9.82], [-4.19, -2.08, 10.52], [-2.83, -0.21, 11.13], [-7.0, -4.52, 11.75], [-5.59, -2.66, 12.39], [-1.42, -0.8, 13.02], [-5.59, 1.06, 13.64], [-6.99, 2.94, 14.28], [-2.8, -1.4, 14.89], [-9.77, 0.47, 15.51], [-5.59, -3.86, 16.14], [-4.2, 4.18, 16.74], [-5.59, -0.13, 17.38], [-7.01, 1.73, 18.01], [-5.59, 3.59, 18.63], [-4.2, -0.72, 19.27], [-8.39, 1.13, 19.88], [-6.97, -3.19, 20.5], [-5.59, -1.33, 21.13], [-6.99, 0.52, 21.73], [-5.59, 2.4, 22.37], [-4.22, -1.93, 23.0], [-2.8, -0.07, 23.62], [-6.99, -4.38, 24.26], [-5.59, -2.53, 24.87], [-1.38, -0.67, 25.49], [-5.66, 1.24, 26.13], [-4.41, -3.17, 26.83], [-2.83, -1.46, 27.2], [-9.75, 0.6, 28.1], [-5.17, -2.56, 29.34], [-4.08, 4.07, 29.1], [-10.79, -0.43, 30.03], [-6.63, 1.32, 29.57], [-4.52, 2.12, 30.49], [-4.0, -0.98, 44.24], [-4.53, 2.16, 44.24], [-5.65, 3.7, 44.43], [-4.26, 0.6, 43.04], [-6.25, 0.24, 42.98], [-6.92, 3.02, 42.98], [-4.61, 2.0, 41.6], [-3.9, -0.8, 41.6], [-6.58, 1.63, 41.54], [-3.32, 2.66, 40.18], [-6.93, 3.02, 40.11], [-6.24, 0.25, 40.11], [-3.92, -0.78, 38.78], [-4.59, 1.98, 38.79], [-5.65, 3.69, 38.73], [-4.26, 0.6, 37.32], [-6.23, 0.23, 37.29], [-6.94, 3.04, 37.29], [-4.61, 2.02, 35.95], [-3.91, -0.81, 35.94], [-6.59, 1.63, 35.91], [-3.34, 2.69, 34.53], [-6.93, 2.98, 34.44], [-6.25, 0.25, 34.47], [-3.95, -0.82, 33.1], [-4.61, 2.01, 33.12], [-5.68, 3.69, 33.0], [-4.26, 0.6, 31.71], [-6.25, 0.43, 31.76], [-6.99, 2.85, 31.66], [-8.66, 1.09, 44.24], [-6.39, -1.96, 44.24], [-7.52, -0.43, 44.43], [-6.12, -3.53, 43.04], [-8.12, -3.88, 42.98], [-8.79, -1.11, 42.98], [-6.47, -2.12, 41.6], [-8.56, 1.27, 41.6], [-8.45, -2.5, 41.54], [-5.19, -1.46, 40.18], [-8.8, -1.11, 40.11], [-8.1, -3.88, 40.11], [-8.58, 1.29, 38.78], [-6.46, -2.15, 38.79], [-7.52, -0.43, 38.73], [-6.12, -3.52, 37.32], [-8.1, -3.9, 37.29], [-8.8, -1.09, 37.29], [-6.47, -2.1, 35.96], [-8.58, 1.24, 35.95], [-8.45, -2.49, 35.91], [-5.19, -1.48, 34.52], [-8.82, -1.13, 34.46], [-8.08, -3.84, 34.43], [-8.59, 1.26, 33.1], [-6.46, -2.16, 33.13], [-7.53, -0.47, 33.03], [-6.15, -3.51, 31.7], [-8.12, -3.72, 31.64], [-8.81, -1.29, 31.72], [-2.14, 3.15, 44.24], [-11.05, 0.1, 44.24], [-0.99, 1.63, 44.43], [-2.39, 4.72, 43.04], [-4.39, 4.37, 42.98], [-2.26, 0.95, 42.98], [-11.14, -0.06, 41.6], [-2.03, 3.33, 41.6], [-1.92, -0.43, 41.54], [-9.85, 0.6, 40.18], [-2.27, 0.95, 40.11], [-4.37, 4.37, 40.11], [-2.05, 3.35, 38.78], [-11.12, -0.09, 38.79], [-0.99, 1.63, 38.73], [-2.39, 4.73, 37.32], [-4.37, 4.35, 37.29], [-2.28, 0.98, 37.29], [-11.12, -0.04, 35.95], [-2.04, 3.32, 35.95], [-1.92, -0.43, 35.91], [-9.86, 0.6, 34.51], [-2.27, 0.96, 34.49], [-4.39, 4.41, 34.43], [-2.07, 3.35, 33.12], [-11.11, -0.08, 33.1], [-0.96, 1.67, 33.06], [-2.35, 4.69, 31.68], [-4.32, 4.5, 31.72], [-2.31, 0.8, 31.87]], "largest_force_eV_per_A": 0.059}, "notes_on_the_results": {"warnings": ["The joined cell has rearranged, moving an atom of Cu in CuGaSe₂ by 3.5 Å, and another search could end elsewhere.", "The crystals have begun to react or mix, and the values include that. These atoms have lost at least half of their shortest bonds to their own crystal, and are bonded to the other: 1 Se of CuGaSe₂ (from Cu to V) and 1 Cu of CuGaSe₂ (from Se to C)."]}, "run_times": ["structure search with the learned potential PET-MAD and D3 (170 atoms): 406 s on 16 vCPUs (AMD EPYC).", "r²SCAN+rVV10 potentials and edges of a bulk crystal in our DFT code (8 atoms): 7 s on 16 vCPUs (AMD EPYC).", "HSE06 band edges of a bulk crystal in our DFT code (8 atoms): 14 s on 16 vCPUs (AMD EPYC).", "r²SCAN+rVV10 relaxation of a slab in our DFT code, 7 runs (80 to 170 atoms): 78 to 2,063 s each on 16 vCPUs (AMD EPYC, Intel Xeon).", "r²SCAN+rVV10 single point of a slab in our DFT code, 3 runs (170 atoms): 394 to 672 s each on 60 vCPUs (AMD EPYC, Intel Xeon).", "r²SCAN+rVV10 single point of a slab in our DFT code, 4 runs (80 to 90 atoms): 107 to 260 s each on 16 vCPUs (AMD EPYC, Intel Xeon)."]}